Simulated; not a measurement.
{"formula": "Ca4Cu5Sn3", "space_group": "Cm", "property": "orbital make-up of the electronic states", "method": {"name": "r²SCAN, with Löwdin's projections of the states", "program": "our DFT code", "known_error": "In our tests on 61 crystals, our DFT code and VASP agreed within 0.05 eV on a centre and 1 point on a share nine times in ten, but another choice of orbitals often changes a share by 10 to 60% of itself, and typically moves a centre by 0.1 eV, or by 0.3 for an early metal's d and 0.7 for a metal's p."}, "notes": ["Our DFT code projects the states on free atoms' orbitals, made orthogonal by Löwdin's method, and our own script averages over energy, so counts and shares are approximate.", "A shell's centre is the mean energy of the middle 80% of its filled states, over all its element's atoms, and its marks are the means around their 10% and 90% points. Its count includes its share of the bonds, so a formally empty shell has one too.", "Energies are from the Fermi level, and states are counted down to −12 eV, or −17 for Sn 5s and Sn 5p. A shell may have gaps between its marks, so its centre is a mean and needn't be a level. Weight in a distant band can pull a mark far out, and the centre too.", "Densities of states are of both spins, and are converged to about 5%, except beside narrow peaks and in dips. Those at the Fermi level are averaged over about 0.1 eV, so beside a steep edge they take in its tail.", "The rest of the states lies in shells that aren't named, such as most elements' outer s, or in no orbital, as between the atoms. Most metals' empty p shells aren't projected on, so their neighbours' counts and shares take in part of that weight.", "The empty d shell of Ca is projected on for the shares, and not for the counts.", "The d shell of Ca is wide enough to take in part of the neighbours' states, so its weight at the Fermi level can be too high.", "These states are calculated without spin–orbit coupling, which would split Sn 5p."], "caution": "The crystal's structure or ground state is in some doubt; see the notes after the results.", "values": {"filled_shells": {"Cu 3d": {"electrons_per_atom": 9.8, "centre_eV": -2.98, "lower_mark_eV": -3.5, "upper_mark_eV": -2.2}, "Sn 5s": {"electrons_per_atom": 1.6, "centre_eV": -7.64, "lower_mark_eV": -9.1, "upper_mark_eV": -2.9}, "Sn 5p": {"electrons_per_atom": 3.8, "centre_eV": -2.54, "lower_mark_eV": -4.8, "upper_mark_eV": -0.6}}, "states_at_the_fermi_level_per_eV_per_atom": 0.3, "mean_states_per_eV_per_atom_in_ranges_from_the_fermi_level": {"−1.5 to 0 eV": 0.41, "−0.3 to 0 eV": 0.22, "0 to 0.3 eV": 0.35, "0 to 1.5 eV": 0.43}, "shares_at_the_fermi_level_percent": {"Ca 3d": 34, "Sn 5p": 25, "Cu 3d": 7, "Sn 5s": 1, "the rest": 32}, "states_at_the_fermi_level_per_eV_per_atom_of_its_element": {"Ca 3d": 0.3, "Cu 3d": 0.052, "Sn 5s": 0.017, "Sn 5p": 0.29}}, "structure": {"cell": {"a": 10.803, "b": 4.522, "c": 10.505, "beta": 93.45}, "sites": [["Ca", "2a", 0, 0, 0], ["Ca", "2a", 0.1944, 0, 0.2791], ["Ca", "2a", 0.4955, 0, 0.4718], ["Ca", "2a", 0.7034, 0, 0.7852], ["Cu", "2a", 0.203, 0, 0.5738], ["Cu", "2a", 0.4103, 0, 0.7874], ["Cu", "2a", 0.4897, 0, 0.1849], ["Cu", "2a", 0.7041, 0, 0.0883], ["Cu", "2a", 0.9038, 0, 0.2599], ["Sn", "2a", 0.295, 0, 1.0032], ["Sn", "2a", 0.7912, 0, 0.487], ["Sn", "2a", 0.9929, 0, 0.6932]], "relaxed_in": "r²SCAN", "starting_structure": "a guess, made by putting other elements into a known structure and scaling its cell"}, "ground_state": {"method": "r²SCAN", "program": "our DFT code", "energy_above_hull_meV_per_atom": 80, "magnetic_order": "none"}, "notes_on_the_results": {"notes": ["Within 1.5 eV of the Fermi level the density of states, per eV and atom and averaged over about 0.1 eV, is highest (0.55) at +0.85 eV. Within 1.5 eV of the Fermi level it is lowest (0.21) at −0.15 eV.", "The remaining notes are on the crystal's structure and ground state.", "The crystal's relaxation moved far from the starting structure."]}, "run_times": {"this_property": ["Our DFT code, r²SCAN single point with density of states, 2 runs (12 atoms, 324 k-points, 1,792-point k-mesh for the density of states): 2.2 to 2.5 min each on 16 vCPUs (AMD EPYC).", "Of these, the runs added for the analysis of the shells (methods run: r²SCAN) used 39 vCPU-minutes.", "Of these, the runs added for the analysis of the Fermi level (methods run: r²SCAN) used 35 vCPU-minutes.", "A calculation may also rest on runs that weren't added for it."]}}